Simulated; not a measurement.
{"material": "P4₂/nmc ZrO₂(001) on Pm-3m RbAu(100)", "family": "junctions of semiconductors and insulators", "design": {"substrate": "RbAu", "film": "ZrO2 P4_2/nmc", "fit": 1}, "method": "One abrupt interface between two stoichiometric slabs in vacuum, at 0 K, with the film strained to the substrate. Indices are on the axes of each space group's standard setting. Each crystal was relaxed beforehand in r²SCAN+rVV10 in VASP. The learned potential PET-MAD ranked its faces and endings, and with D3 chose the arrangement, and but for magnetic metals and some other magnets set the film's thinning and inner displacements and each slab's far face, which DFT holds as they are. r²SCAN+rVV10 in our DFT code (PAW, 480 eV, dipole correction) relaxed up to 6 Å on each side of the interface, and the same atoms of each slab alone, for up to three pairs of endings. The values are those of the pair with the highest work of separation less the cost of its two cuts, which is the potential's less what the bare slabs gain in DFT. Band edges are those of the unstrained bulk crystals in HSE06, plus any spin–orbit shift from r²SCAN in VASP, lined up by the atoms' potentials in each slab's middle, and followed to the interface along any field there.", "check_against_measurements": {"summary": "The valence offsets were compared with published measurements on 103 pairs, whatever face was measured, and the conduction offsets on 40, many of them derived from measured gaps. They were 0.91 and 0.93 eV off (root mean square). Half of the valence offsets were within 0.38 eV, but 19 missed by over 1 eV, and the worst by 3.9 eV. Sorted afterwards, those with a face that is said to be made neutral by a partly filled plane, or with a warning of a field, did no better than predicting no change, and those with a gap of over 6 eV were about 1.2 eV off. The work and the dipole are unchecked. About a fifth of the library was added after this comparison: most of its magnets, ordered alloys and semimetals, every crystal of over 24 atoms, and those with Pr, Nd or a noble gas.", "properties": {"valence offset": {"bar": "missed, with a mean error in a change of 0.92 eV, against a bar of 0.35 and 1.76 for predicting no change", "least_change_taken_as_resolved": "0.95 eV"}, "conduction offset": {"bar": "missed, with a mean error in a change of 0.70 eV, against a bar of 0.35 and 1.42 for predicting no change", "least_change_taken_as_resolved": "0.95 eV"}}}, "warnings": ["Nothing tests how far the two crystals would react in time, or whether this interface could be grown. Other faces, endings or oxygen contents can give very different values."], "caution": "Some of these results are doubtful; see the notes after them.", "substrate": {"formula": "RbAu", "space_group": "Pm-3m", "lattice_lengths_A": [4.047, 4.047, 4.047], "face": "(100)", "cells_in_the_ending": 2, "outer_planes_before_relaxing": "Au, Rb₂ at 2.0 Å", "on_the_relaxed_bare_face": "each element's outermost atom lies at a depth of 0.0 Å for Au and 1.6 Å for Rb", "hse06_gap_eV": 0.18, "r2scan_rvv10_gap_without_spin_orbit_coupling_eV": 0.38, "spin_orbit_coupling_included": true, "bare_ionisation_energy_eV": 4.49, "bare_electron_affinity_eV": 4.31}, "film": {"formula": "ZrO2", "space_group": "P4_2/nmc", "lattice_lengths_A": [3.596, 3.596, 5.201], "face": "(001)", "cells_in_the_ending": 1, "outer_planes_before_relaxing": "O, Zr at 1.0 Å, O at 2.1 Å, O at 2.6 Å", "on_the_relaxed_bare_face": "each element's outermost atom lies at a depth of 0.0 Å for O and 0.9 Å for Zr", "note": "The lattice lengths are the unstrained crystal's, and the bare levels the strained film's.", "hse06_gap_eV": 5.69, "r2scan_rvv10_gap_without_spin_orbit_coupling_eV": 4.58, "spin_orbit_coupling_included": true, "bare_ionisation_energy_eV": 8.88, "bare_electron_affinity_eV": 3.19}, "fit": "5 cells of ZrO₂(001) on 4 of RbAu(100), with [2-10] along [001], in 65.5 Å² and 153 atoms; the film is strained by +0.7% and +0.7% in the plane and −0.1% along its normal", "values": {"valence_offset_eV": -3.35, "conduction_offset_eV": 2.16, "work_of_separation_J_per_m2": 0.68, "shortest_distance_across_A": 2.77, "interface_dipole_eV": 1.04, "alignment": "straddling (type I), with the lower conduction edge in RbAu and the higher valence edge in RbAu"}, "standard_errors": {}, "definitions": {"valence_offset_eV": "The film's valence edge less the substrate's.", "conduction_offset_eV": "The film's conduction edge less the substrate's.", "work_of_separation_J_per_m2": "The energy to part the interface into two relaxed slabs, with the film still strained.", "shortest_distance_across_A": "The shortest distance between an atom of the substrate and one of the film.", "interface_dipole_eV": "How far joining raises the film's levels against the substrate's, from where a common vacuum level puts them."}, "search": ["the learned potential PET-MAD, with D3's dispersion, relaxed 32 placings of 2 pairs of endings, and has a work of separation of 0.72 J/m² for this one", "RbAu(100) is made neutral by a partly filled outer plane, and ends, before relaxing and in 2 cells of its face, in Au, Rb₂ at 2.0 Å", "ZrO₂ ends, before relaxing and in one cell of its face, in O, Zr at 1.0 Å, O at 2.1 Å, O at 2.6 Å"], "other_endings": ["in the same DFT with RbAu ending in Rb, Au₂ at 2.0 Å, which ranks 0.45 J/m² behind: valence offset −5.79 eV, conduction offset −0.28 eV, dipole +1.89 eV and work of separation 0.22 J/m², with a bare ionisation energy of 1.20 eV for RbAu and O–Rb nearest across (its joined cell's furthest atom, of Rb, moved 0.48 Å; less sure, for charge in r²SCAN's own bands)"], "bonding": "shortest distance across 2.77 Å (O–Au, the film's atom first); contacts within 1.17 times their covalent radii and 0.7 Å of both atoms' shortest: O–Rb 6.1 per nm² at 2.80–3.11 Å, Zr–Au 6.1 per nm² at 2.86–3.07 Å, Zr–Rb 1.5 per nm² at 3.74 Å", "structure": {"cell_A": [[0.0, 8.093, 0.0], [-8.093, 0.0, 0.0], [0.0, 0.0, 56.0]], "symbols": "Au Rb Rb Au Au Rb Rb Au Au Rb Rb Au Au Rb Rb Au Au Rb Rb Au Au Rb Rb Au Au Rb Rb Au Au Rb Rb Au Au Rb Rb Au Au Rb Rb Au Au Rb Rb Au Au Rb Rb Au O Zr O O Zr O O Zr O O Zr O O Zr O O Zr O O Zr O O Zr O O Zr O O Zr O O Zr O O Zr O O Zr O O Zr O O Zr O O Zr O O Zr O O Zr O O Zr O O Zr O O Zr O O Zr O O Zr O O Zr O O Zr O O Zr O O Zr O O Zr O O Zr O O Zr O O Zr O O Zr O O Zr O O Zr O O Zr O", "substrate_atoms": 48, "positions_from_the_learned_potential_A": [[-6.07, 2.02, 6.83], [-0.0, 8.09, 8.49], [-8.09, 4.05, 8.48], [-6.08, 2.02, 10.56], [-2.03, 2.03, 10.48], [0.0, 0.0, 12.51], [-0.0, 4.05, 12.51], [-6.07, 2.02, 14.53], [-2.02, 2.02, 14.53], [0.0, 0.0, 16.55], [-0.0, 4.05, 16.55], [-6.07, 2.02, 18.58], [-2.02, 2.02, 18.58], [0.0, 0.0, 20.6], [-0.0, 4.05, 20.6], [-6.07, 2.02, 22.62], [-2.02, 2.02, 22.62], [0.0, 0.0, 24.65], [-0.0, 4.05, 24.65], [-5.96, 1.62, 26.77], [-2.11, 1.92, 26.64], [-0.22, 0.3, 29.28], [-7.89, 4.1, 27.94], [-1.54, 3.33, 30.26], [-2.03, 6.07, 6.83], [-4.05, 4.04, 8.49], [-4.04, 0.0, 8.48], [-2.03, 6.07, 10.56], [-6.07, 6.07, 10.48], [-4.05, 4.05, 12.51], [-4.05, 0.0, 12.51], [-2.02, 6.07, 14.53], [-6.07, 6.07, 14.53], [-4.05, 4.05, 16.55], [-4.05, 0.0, 16.55], [-2.02, 6.07, 18.58], [-6.07, 6.07, 18.58], [-4.05, 4.05, 20.6], [-4.05, 0.0, 20.6], [-2.02, 6.07, 22.62], [-6.07, 6.07, 22.62], [-4.05, 4.05, 24.65], [-4.05, 0.0, 24.65], [-2.06, 6.39, 26.74], [-6.05, 6.79, 27.1], [-4.06, 4.27, 28.68], [-3.95, 0.32, 29.33], [-6.4, 5.91, 29.98], [-4.72, 2.0, 49.17], [-3.1, 2.81, 48.24], [-3.9, 4.43, 47.31], [-4.72, 2.0, 46.57], [-5.55, 3.61, 45.61], [-3.93, 4.41, 44.61], [-4.74, 1.98, 43.99], [-3.12, 2.8, 42.99], [-3.93, 4.41, 41.96], [-4.74, 1.99, 41.43], [-5.55, 3.6, 40.39], [-3.93, 4.41, 39.36], [-4.74, 1.99, 38.83], [-3.12, 2.8, 37.8], [-3.91, 4.43, 36.77], [-4.72, 2.0, 36.2], [-5.5, 3.59, 35.21], [-3.96, 4.52, 34.19], [-4.73, 2.16, 33.52], [-3.14, 3.03, 32.55], [-4.03, 4.6, 31.61], [-1.48, 3.62, 49.17], [-7.95, 4.43, 48.24], [-0.67, 6.05, 47.31], [-1.48, 3.62, 46.57], [-2.32, 5.22, 45.61], [-0.69, 6.03, 44.61], [-1.5, 3.6, 43.99], [-7.98, 4.41, 42.99], [-0.7, 6.03, 41.96], [-1.51, 3.6, 41.43], [-2.32, 5.22, 40.39], [-0.7, 6.03, 39.36], [-1.5, 3.6, 38.83], [-7.98, 4.41, 37.8], [-0.66, 6.05, 36.76], [-1.49, 3.64, 36.14], [-2.31, 5.24, 35.17], [-0.83, 6.28, 34.19], [-1.49, 3.85, 33.4], [-0.0, 4.67, 32.24], [-0.9, 6.41, 31.51], [-3.1, 6.86, 49.17], [-1.48, 7.66, 48.24], [-2.29, 1.19, 47.31], [-3.1, 6.85, 46.57], [-3.93, 0.37, 45.61], [-2.31, 1.17, 44.61], [-3.12, 6.84, 43.99], [-1.51, 7.65, 42.99], [-2.32, 1.18, 41.96], [-3.12, 6.84, 41.43], [-3.93, 0.37, 40.39], [-2.31, 1.18, 39.36], [-3.12, 6.84, 38.83], [-1.51, 7.65, 37.8], [-2.27, 1.2, 36.79], [-3.09, 6.87, 36.18], [-3.95, 0.36, 35.19], [-2.36, 1.33, 34.24], [-3.31, 7.01, 33.5], [-1.66, 7.84, 32.7], [-2.58, 1.17, 31.61], [-7.95, 0.38, 49.17], [-6.33, 1.19, 48.24], [-7.14, 2.81, 47.31], [-7.96, 0.38, 46.57], [-0.7, 1.99, 45.61], [-7.17, 2.79, 44.61], [-7.98, 0.36, 43.99], [-6.36, 1.18, 42.99], [-7.17, 2.79, 41.96], [-7.98, 0.37, 41.43], [-0.7, 1.98, 40.39], [-7.17, 2.79, 39.36], [-7.98, 0.37, 38.83], [-6.36, 1.18, 37.8], [-7.16, 2.81, 36.79], [-7.95, 0.38, 36.18], [-0.65, 1.99, 35.21], [-7.14, 2.86, 34.25], [-8.07, 0.6, 33.47], [-6.4, 1.42, 32.67], [-7.08, 2.93, 31.57], [-6.34, 5.24, 49.17], [-4.72, 6.05, 48.24], [-5.52, 7.67, 47.31], [-6.34, 5.24, 46.57], [-7.17, 6.84, 45.61], [-5.55, 7.65, 44.61], [-6.36, 5.22, 43.99], [-4.74, 6.03, 42.99], [-5.55, 7.65, 41.96], [-6.36, 5.22, 41.43], [-7.17, 6.84, 40.39], [-5.55, 7.65, 39.36], [-6.36, 5.22, 38.83], [-4.74, 6.03, 37.8], [-5.51, 7.67, 36.78], [-6.34, 5.25, 36.14], [-7.21, 6.83, 35.18], [-5.66, 7.78, 34.21], [-6.56, 5.42, 33.38], [-4.94, 6.23, 32.5], [-5.52, 8.02, 31.59]], "relaxed_positions_A": [[-6.07, 2.02, 6.83], [-0.0, 8.09, 8.49], [-8.09, 4.05, 8.48], [-6.08, 2.02, 10.56], [-2.03, 2.03, 10.48], [0.0, 0.0, 12.51], [0.0, 4.05, 12.51], [-6.07, 2.02, 14.53], [-2.02, 2.02, 14.53], [0.0, 0.0, 16.55], [0.0, 4.05, 16.55], [-6.07, 2.02, 18.58], [-2.02, 2.02, 18.58], [0.0, 0.0, 20.6], [0.0, 4.05, 20.6], [-6.07, 2.02, 22.62], [-2.02, 2.02, 22.62], [0.0, 0.0, 24.65], [0.0, 4.05, 24.65], [-5.93, 1.63, 26.78], [-2.1, 1.87, 26.75], [-0.14, 0.32, 29.32], [-7.9, 4.12, 27.88], [-1.55, 3.29, 30.18], [-2.03, 6.07, 6.83], [-4.05, 4.04, 8.49], [-4.04, 0.0, 8.48], [-2.03, 6.07, 10.56], [-6.07, 6.07, 10.48], [-4.05, 4.05, 12.51], [-4.05, 0.0, 12.51], [-2.02, 6.07, 14.53], [-6.07, 6.07, 14.53], [-4.05, 4.05, 16.55], [-4.05, 0.0, 16.55], [-2.02, 6.07, 18.58], [-6.07, 6.07, 18.58], [-4.05, 4.05, 20.6], [-4.05, 0.0, 20.6], [-2.02, 6.07, 22.62], [-6.07, 6.07, 22.62], [-4.05, 4.05, 24.65], [-4.05, 0.0, 24.65], [-2.07, 6.44, 26.76], [-6.03, 6.77, 27.14], [-4.09, 4.21, 28.62], [-3.92, 0.27, 29.32], [-6.4, 5.85, 29.99], [-4.73, 2.05, 49.17], [-3.11, 2.86, 48.23], [-3.91, 4.48, 47.31], [-4.73, 2.05, 46.56], [-5.56, 3.66, 45.6], [-3.94, 4.46, 44.6], [-4.75, 2.03, 43.98], [-3.13, 2.85, 42.99], [-3.94, 4.46, 41.95], [-4.75, 2.04, 41.42], [-5.56, 3.65, 40.39], [-3.94, 4.46, 39.36], [-4.75, 2.04, 38.82], [-3.13, 2.85, 37.79], [-3.95, 4.47, 36.77], [-4.76, 2.04, 36.21], [-5.53, 3.63, 35.2], [-3.96, 4.49, 34.19], [-4.72, 2.11, 33.54], [-3.12, 2.98, 32.55], [-4.01, 4.56, 31.62], [-1.49, 3.67, 49.17], [-7.96, 4.48, 48.23], [-0.68, 6.1, 47.31], [-1.49, 3.67, 46.56], [-2.33, 5.28, 45.6], [-0.7, 6.08, 44.6], [-1.51, 3.65, 43.98], [-7.99, 4.47, 42.99], [-0.71, 6.08, 41.95], [-1.52, 3.65, 41.42], [-2.33, 5.27, 40.39], [-0.71, 6.08, 39.36], [-1.51, 3.66, 38.82], [-7.99, 4.47, 37.79], [-0.69, 6.09, 36.77], [-1.52, 3.67, 36.15], [-2.34, 5.29, 35.17], [-0.82, 6.23, 34.19], [-1.47, 3.77, 33.42], [0.03, 4.62, 32.26], [-0.88, 6.34, 31.53], [-3.11, 6.91, 49.17], [-1.49, 7.72, 48.23], [-2.3, 1.24, 47.31], [-3.11, 6.9, 46.56], [-3.94, 0.42, 45.6], [-2.32, 1.23, 44.6], [-3.13, 6.89, 43.98], [-1.52, 7.7, 42.99], [-2.33, 1.23, 41.95], [-3.13, 6.89, 41.42], [-3.94, 0.42, 40.39], [-2.32, 1.23, 39.36], [-3.13, 6.89, 38.82], [-1.52, 7.7, 37.79], [-2.32, 1.23, 36.79], [-3.13, 6.9, 36.19], [-3.97, 0.41, 35.18], [-2.34, 1.29, 34.24], [-3.29, 6.96, 33.52], [-1.64, 7.8, 32.7], [-2.54, 1.14, 31.61], [-7.96, 0.44, 49.17], [-6.34, 1.24, 48.23], [-7.15, 2.86, 47.31], [-7.97, 0.43, 46.56], [-0.71, 2.04, 45.6], [-7.18, 2.84, 44.6], [-7.99, 0.41, 43.98], [-6.37, 1.23, 42.99], [-7.18, 2.84, 41.95], [-7.99, 0.42, 41.42], [-0.71, 2.04, 40.39], [-7.18, 2.84, 39.36], [-7.99, 0.42, 38.82], [-6.37, 1.23, 37.79], [-7.19, 2.85, 36.79], [-7.98, 0.42, 36.19], [-0.67, 2.04, 35.19], [-7.13, 2.83, 34.24], [-8.05, 0.53, 33.49], [-6.39, 1.37, 32.67], [-7.1, 2.88, 31.57], [-6.35, 5.29, 49.17], [-4.73, 6.1, 48.23], [-5.53, 7.72, 47.31], [-6.35, 5.29, 46.56], [-7.18, 6.89, 45.6], [-5.56, 7.7, 44.6], [-6.37, 5.27, 43.98], [-4.75, 6.08, 42.99], [-5.56, 7.7, 41.95], [-6.37, 5.27, 41.42], [-7.18, 6.89, 40.39], [-5.56, 7.7, 39.36], [-6.37, 5.27, 38.82], [-4.75, 6.08, 37.79], [-5.55, 7.71, 36.78], [-6.37, 5.28, 36.15], [-7.23, 6.87, 35.17], [-5.64, 7.76, 34.21], [-6.53, 5.37, 33.41], [-4.92, 6.18, 32.51], [-5.51, 7.98, 31.59]], "largest_force_eV_per_A": 0.065}, "notes_on_the_results": {"warnings": ["RbAu's bare levels, and so the dipole, are those of its partly filled plane, and may be far from a real surface's. So may the line-up, where the crystals hardly bond.", "The joined cell has rearranged, moving an atom of Au in RbAu by 1.5 Å, and another search could end elsewhere."]}, "run_times": ["structure search with the learned potential PET-MAD and D3 (153 atoms): 432 s on 16 vCPUs (AMD EPYC).", "r²SCAN+rVV10 potentials and edges of a bulk crystal in our DFT code, 2 runs (2 to 6 atoms): 3 to 4 s each on 16 vCPUs (AMD EPYC).", "HSE06 band edges of a bulk crystal in our DFT code, 2 runs (2 to 6 atoms): 4 to 6 s each on 16 vCPUs (AMD EPYC).", "r²SCAN+rVV10 relaxation of a slab in our DFT code, 5 runs (48 to 153 atoms): 31 to 854 s each on 16 vCPUs (AMD EPYC, Intel Xeon).", "r²SCAN+rVV10 single point of a slab in our DFT code, 5 runs (48 to 153 atoms): 50 to 298 s each on 16 vCPUs (AMD EPYC, Intel Xeon)."]}